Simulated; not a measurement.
{"series": "Local modes of Be_Ga(-1) across hosts", "what_changes": "the host", "about": "These values are gathered from the members' own records, and the series may have further members that aren't given here. A pair of members is compared in the methods that have both. The methods disagree on it if two put it in opposite orders, each by more than any stated margin, and it's otherwise too close to tell if one is within that margin. Signs are counted likewise. A percentage is null where the mean size is within the margin. Agreement between methods doesn't show that they're right.", "quantities": [{"quantity": "the harmonic wavenumber of the highest local vibrational mode of the defect's light atoms and their neighbours, in cm⁻¹", "methods_and_checks": ["Plane-wave PAW DFT in VASP, by finite displacements, in cells of 64 to 224 sites. Each method relaxes the defect itself, on one fixed lattice. A mode counts as local only outside the host's phonon bands, so a defect with none may still vibrate faster than one whose mode lies in a gap between them. Another method's value is for the mode that is highest in r²SCAN, though it may not be that method's own highest. It's r²SCAN's value times their ratio, which may be from a smaller cell or fewer k-points. A small v is a vacancy. For modes of heavier atoms, r²SCAN passed a check against 45 measured lines in semiconductors, with none in an oxide. It found no mode for one. Its harmonic values of the rest were 2.0% off on average and 9% at worst, and its changes between defects in one host were 8% off, with the right sign in 269 of the 270 that were over 3%. HSE06 was about 2% off, and PBEsol and RPBE 3 to 4% too low."], "members": [{"member": "In₀.₅Ga₀.₅As, with In and Ga in alternate (001) planes (the real alloy is mostly random)", "note": "In r²SCAN it lies 60% above the host's phonon bands. The light atom with the largest share is Be (93%), which is nearest to As at 2.33 Å and As at 2.33 Å.", "r²SCAN": 427.0, "HSE06": 443.0, "PBEsol": 445.0, "RPBE": 463.0}, {"member": "wurtzite GaN", "note": "In r²SCAN it lies in the gap between the host's phonon bands, from 342 to 538 cm⁻¹. The light atom with the largest share is Be (29%), which is nearest to N at 1.82 Å and N at 1.82 Å.", "r²SCAN": 477.0, "HSE06": 478.0, "PBEsol": 460.0, "RPBE": 466.0}, {"member": "zinc-blende GaAs", "note": "In r²SCAN it lies 64% above the host's phonon bands. The light atom with the largest share is Be (93%), which is nearest to As at 2.30 Å and As at 2.30 Å.", "r²SCAN": 468.0, "HSE06": 478.0, "PBEsol": 474.0, "RPBE": 490.0}, {"member": "zinc-blende GaP", "note": "In r²SCAN it lies 29% above the host's phonon bands. The light atom with the largest share is Be (82%), which is nearest to P at 2.22 Å and P at 2.22 Å.", "r²SCAN": 513.0, "HSE06": 527.0, "PBEsol": 537.0, "RPBE": 546.0}, {"member": "zinc-blende GaSb", "note": "In r²SCAN it lies 88% above the host's phonon bands. The light atom with the largest share is Be (96%), which is nearest to Sb at 2.49 Å and Sb at 2.49 Å.", "r²SCAN": 435.0, "HSE06": 443.0, "PBEsol": 433.0, "RPBE": 454.0}, {"member": "β-Ga₂O₃", "note": "In r²SCAN no such mode was found."}], "agreement": {"margin": 10.0, "all methods": {"on_each_member's_sign": {"agree": 5, "disagree": 0}, "on_each_pair's_order": {"agree": 7, "disagree": 0, "too_close_to_tell": 3}}, "HSE06 against r²SCAN": {"on_each_member's_sign": {"agree": 5, "disagree": 0}, "on_each_pair's_order": {"agree": 8, "disagree": 0, "too_close_to_tell": 2}, "mean_difference": 9.8, "mean_absolute_difference_as_percent_of_the_mean_size": 2.1, "mean_absolute_difference_in_changes_between_members_as_percent_of_their_mean_size": 16.8}, "PBEsol against r²SCAN": {"on_each_member's_sign": {"agree": 5, "disagree": 0}, "on_each_pair's_order": {"agree": 8, "disagree": 0, "too_close_to_tell": 2}, "mean_difference": 5.8, "mean_absolute_difference_as_percent_of_the_mean_size": 2.9, "mean_absolute_difference_in_changes_between_members_as_percent_of_their_mean_size": 47.7}, "RPBE against r²SCAN": {"on_each_member's_sign": {"agree": 5, "disagree": 0}, "on_each_pair's_order": {"agree": 7, "disagree": 0, "too_close_to_tell": 3}, "mean_difference": 19.8, "mean_absolute_difference_as_percent_of_the_mean_size": 5.2, "mean_absolute_difference_in_changes_between_members_as_percent_of_their_mean_size": 50.5}}}]}